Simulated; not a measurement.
{"material": "amorphous Si₅₅Y₄₅ oxynitride with 19% N", "family": "silicate, aluminate and oxynitride glasses", "design": {"Al": 0, "Mg": 0, "Sr": 0, "La": 0, "Y": 45, "Sc": 0, "Ta": 0, "Ti": 0, "nitrogen": 19}, "nominal_atomic_percent": {"Si": 20.98, "Y": 17.17, "O": 50.1, "N": 11.75}, "method": "One small cell of this glass, which a learned potential quenched from the melt. r²SCAN in the DFT code relaxed the atoms without spin, in a cell whose volume the potential had set, and HSE06 was run on the result. A gap lies between a cell's highest filled and lowest empty levels at Γ, so tail and defect states count. The formation energy is from the elements' crystals and O₂ and N₂ molecules, with no correction. The quench is many orders of magnitude faster than any real melt's, and the glass has no hydrogen or pores, so a deposited film may be denser or lighter. This composition may crystallise, unmix or lose nitrogen when it is really melted.", "check_against_measurements": "None of these values has been checked against measurements.", "atoms_in_the_cell": {"N": 9, "O": 40, "Si": 17, "Y": 13}, "shows_crystalline_order": false, "formation_energy_ev_per_atom": -2.933, "r2scan_gap_ev": 4.128, "hse06_gap_ev": 5.068, "relaxation": {"converged": true, "steps": 10, "energy_change_ev": -0.142, "largest_force_left_ev_per_angstrom": 0.045}, "structure_from_the_learned_potential": {"cubic_cell_side_angstrom": 10.13, "positions_angstrom": {"N": [[8.151, 5.806, 9.451], [0.511, 6.732, 8.758], [2.851, 9.977, 4.73], [8.405, 2.045, 5.021], [7.96, 7.975, 7.678], [1.537, 6.311, 3.471], [9.282, 0.376, 9.61], [7.29, 4.619, 4.562], [3.629, 3.091, 8.295]], "O": [[10.089, 1.218, 3.058], [3.915, 5.469, 2.695], [6.322, 5.556, 7.597], [7.902, 3.141, 2.609], [7.869, 0.256, 6.832], [2.32, 2.927, 2.919], [1.838, 0.097, 7.178], [7.065, 6.368, 1.908], [1.12, 3.469, 6.94], [7.958, 9.859, 3.882], [5.407, 9.053, 6.878], [0.277, 4.248, 10.006], [5.796, 7.284, 9.946], [8.738, 5.836, 6.499], [5.979, 4.629, 0.417], [10.034, 4.047, 4.294], [1.03, 8.013, 6.077], [0.177, 0.19, 5.343], [3.858, 7.195, 4.753], [5.0, 2.46, 2.941], [9.073, 6.734, 4.024], [4.004, 0.676, 9.167], [9.993, 6.124, 1.43], [2.637, 6.213, 0.319], [5.955, 2.024, 6.691], [6.971, 1.841, 0.225], [3.195, 2.647, 5.719], [0.079, 8.547, 2.467], [5.302, 9.729, 3.301], [1.818, 8.747, 9.945], [6.711, 7.158, 5.068], [3.345, 7.571, 8.336], [1.638, 1.695, 9.9], [3.401, 8.186, 2.458], [7.293, 9.637, 1.285], [8.135, 2.807, 7.713], [6.508, 9.851, 8.997], [3.199, 0.56, 2.119], [2.961, 5.237, 6.559], [3.698, 2.796, 0.766]], "Si": [[8.478, 3.531, 4.095], [7.765, 6.329, 7.83], [3.575, 2.175, 2.271], [3.692, 9.577, 3.33], [3.177, 2.036, 9.516], [9.804, 5.772, 9.911], [9.166, 0.661, 4.276], [0.119, 7.002, 2.838], [2.798, 3.665, 6.958], [7.557, 1.843, 6.516], [7.894, 6.069, 5.046], [7.635, 0.359, 10.036], [1.589, 9.491, 5.725], [6.731, 6.09, 0.321], [6.899, 9.232, 7.52], [3.183, 6.768, 3.374], [2.06, 7.192, 9.321]], "Y": [[10.066, 8.909, 8.08], [5.94, 4.546, 2.704], [6.799, 1.266, 2.511], [0.879, 5.842, 5.79], [4.052, 0.814, 6.779], [1.269, 2.336, 4.73], [4.682, 6.843, 6.662], [6.911, 8.193, 3.107], [10.098, 2.534, 8.721], [0.698, 0.053, 1.188], [1.88, 4.735, 1.631], [4.304, 8.793, 9.984], [6.116, 3.389, 8.745]]}}, "structure_relaxed_by_dft": {"cubic_cell_side_angstrom": 10.13, "positions_angstrom": {"N": [[8.149, 5.801, 9.442], [0.486, 6.908, 8.927], [2.782, 10.017, 4.698], [8.372, 2.007, 4.956], [7.898, 7.945, 7.662], [1.545, 6.364, 3.446], [9.268, 0.329, 9.642], [7.332, 4.611, 4.534], [3.647, 3.086, 8.24]], "O": [[0.003, 1.171, 3.074], [3.942, 5.49, 2.771], [6.333, 5.486, 7.568], [7.964, 3.154, 2.56], [7.835, 0.212, 6.77], [2.341, 2.889, 2.874], [1.881, 0.049, 7.186], [6.987, 6.429, 1.86], [1.091, 3.379, 6.956], [8.025, 9.798, 3.823], [5.341, 9.028, 6.937], [0.315, 4.316, 9.981], [5.806, 7.266, 9.799], [8.748, 5.831, 6.494], [5.968, 4.641, 0.382], [10.076, 4.013, 4.267], [1.007, 8.0, 6.064], [0.157, 0.186, 5.411], [3.764, 7.167, 4.867], [5.036, 2.502, 2.918], [9.092, 6.746, 4.044], [4.022, 0.716, 9.121], [9.939, 6.073, 1.488], [2.613, 6.17, 0.377], [5.952, 2.021, 6.656], [6.998, 1.867, 0.22], [3.187, 2.685, 5.686], [0.048, 8.538, 2.394], [5.324, 9.831, 3.523], [2.047, 8.764, 0.02], [6.689, 7.134, 5.049], [3.298, 7.533, 8.378], [1.644, 1.728, 9.869], [3.56, 8.185, 2.548], [7.132, 9.656, 1.273], [8.135, 2.746, 7.674], [6.525, 9.896, 8.955], [3.312, 0.557, 2.109], [2.867, 5.223, 6.563], [3.748, 2.79, 0.727]], "Si": [[8.509, 3.521, 4.059], [7.751, 6.29, 7.818], [3.625, 2.179, 2.229], [3.729, 9.619, 3.37], [3.184, 2.058, 9.483], [9.783, 5.825, 9.951], [9.195, 0.61, 4.275], [0.099, 7.021, 2.83], [2.748, 3.652, 6.948], [7.543, 1.811, 6.47], [7.894, 6.068, 5.04], [7.608, 0.362, 10.051], [1.59, 9.475, 5.744], [6.703, 6.097, 0.277], [6.859, 9.216, 7.499], [3.208, 6.782, 3.426], [2.074, 7.249, 9.456]], "Y": [[9.947, 8.895, 8.006], [5.963, 4.574, 2.684], [6.834, 1.294, 2.561], [0.875, 5.852, 5.7], [4.047, 0.859, 6.755], [1.3, 2.28, 4.71], [4.638, 6.802, 6.739], [6.827, 8.221, 3.122], [10.051, 2.562, 8.768], [0.756, 0.034, 1.167], [1.837, 4.746, 1.675], [4.388, 8.84, 9.883], [6.11, 3.345, 8.737]]}}, "run_times": ["a learned potential's quench at 7 K/ps in LAMMPS, 4 melts to a run, 4 runs (401 atoms): 3,188 to 3,821 s each on 4 vCPUs (AMD EPYC).", "a learned potential's quench of 6 small cells in LAMMPS (81 atoms): 214 s on 4 vCPUs (AMD EPYC).", "r²SCAN relaxation, 6 runs (79 to 81 atoms): 24 to 73 s each on 16 vCPUs (Intel Xeon).", "r²SCAN single point, 6 runs (79 to 81 atoms): 11 to 16 s each on 16 vCPUs (Intel Xeon).", "HSE06 single point, 6 runs (79 to 81 atoms): 21 to 47 s each on 16 vCPUs (Intel Xeon)."]}